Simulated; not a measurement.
{"series": "Pt clusters on bare TiN(111), ending in Ti", "what_changes": "the number of atoms", "about": "These values are gathered from the members' own records, and the series may have further members that aren't given here. A pair of members is compared in the methods that have both. The methods disagree on it if two put it in opposite orders, each by more than any stated margin, and it's otherwise too close to tell if one is within that margin. Signs are counted likewise. A percentage is null where the mean size is within the margin. Agreement between methods doesn't show that they're right.", "quantities": [{"quantity": "binding of the last atom, against a lone adatom, in eV", "methods_and_checks": ["Slab DFT in our DFT code, on the lowest flat and heaped clusters that a search with learned potentials and DFT found. Each semilocal method relaxed those, and any hybrid's or VASP's values are single points. A positive binding is a gain. One that breaks or much stretches a bond of the slab counts as reacted, and is used only where no other was found, or where most clusters react. A cluster is heaped if an atom sits on top of others, or stands over 1.2 Å above one and clearly further from the slab, so an upright one counts. Any other is called flat, and can be tilted, puckered or even three-dimensional. Either may be a saddle. This method missed our own marks against measurements. In r²SCAN+rVV10, dimers' binding on metals had a median error of 47% (0.09 eV; always guessing the measured median gives 34%), too strong in 6 of 14, with the right sign in 10 of 11 changes over 0.1 eV. Lone atoms' binding, nearly all on metals, had a median error of 26% (0.53 eV; always guessing the measured median gives 15%), too strong in 21 of 26, with the right sign in 48 of 62 changes over 0.1 eV. Whether the flat cluster of six is the lower gave the observed wetting in 50 of 59 pairs, and wrongly said 'wets' in 9 and 'does not wet' in 0, while guessing that metals alone are wetted gets 50. No nitride, silica or passivated face was among these. The search can miss a form's lowest cluster, and the slab, its mesh or a sheet's cell can be too small. A search of twice the effort from another seed, on 25 random pairs whose surface mostly stays intact, ended over 0.1 eV lower for 8 of 129 structures and as much higher for 1 (by at most 1.2 eV, or 11% of that one's binding against free atoms). It found 6 forms that the first hadn't, and missed 3. With a denser mesh (and a metal one layer thicker) or a wider sheet, the binding per atom of 12 clusters of four against free atoms moved by at most 0.09 eV (2%). Heaped less flat moved by at most 0.11 eV (10% of its mean size), but for one case whose new search missed the lowest heap, by 2.0 eV."], "members": [{"member": "2 atoms", "note": "Its own record lists doubts.", "PBEsol": 0.09, "r²SCAN+rVV10": 0.1, "RPBE": 0.03}, {"member": "3 atoms", "note": "Its own record lists doubts.", "PBEsol": 0.22, "r²SCAN+rVV10": 0.2, "RPBE": 0.12}, {"member": "4 atoms", "note": "Its own record lists doubts.", "PBEsol": 0.21, "r²SCAN+rVV10": 0.28, "RPBE": 0.18}, {"member": "5 atoms", "note": "Its own record lists doubts.", "PBEsol": 0.18, "r²SCAN+rVV10": 0.29, "RPBE": 0.15}, {"member": "6 atoms", "note": "Its own record lists doubts.", "PBEsol": 0.22, "r²SCAN+rVV10": 0.15, "RPBE": -0.35}], "agreement": {"margin": 0.05, "all methods": {"on_each_member's_sign": {"agree": 3, "disagree": 1, "too_close_to_tell": 1}, "on_each_pair's_order": {"agree": 3, "disagree": 1, "too_close_to_tell": 6}}, "r²SCAN+rVV10 against PBEsol": {"on_each_member's_sign": {"agree": 5, "disagree": 0}, "on_each_pair's_order": {"agree": 3, "disagree": 0, "too_close_to_tell": 7}, "mean_difference": 0.02, "mean_absolute_difference_as_percent_of_the_mean_size": 30.4, "mean_absolute_difference_in_changes_between_members_as_percent_of_their_mean_size": 150.0}, "RPBE against PBEsol": {"on_each_member's_sign": {"agree": 3, "disagree": 1, "too_close_to_tell": 1}, "on_each_pair's_order": {"agree": 3, "disagree": 1, "too_close_to_tell": 6}, "mean_difference": -0.158, "mean_absolute_difference_as_percent_of_the_mean_size": 85.9, "mean_absolute_difference_in_changes_between_members_as_percent_of_their_mean_size": 383.3}}}, {"quantity": "energy per atom over the bulk metal, in eV", "methods_and_checks": ["Slab DFT in our DFT code, on the lowest flat and heaped clusters that a search with learned potentials and DFT found. Each semilocal method relaxed those, and any hybrid's or VASP's values are single points. A positive binding is a gain. One that breaks or much stretches a bond of the slab counts as reacted, and is used only where no other was found, or where most clusters react. A cluster is heaped if an atom sits on top of others, or stands over 1.2 Å above one and clearly further from the slab, so an upright one counts. Any other is called flat, and can be tilted, puckered or even three-dimensional. Either may be a saddle. This method missed our own marks against measurements. In r²SCAN+rVV10, dimers' binding on metals had a median error of 47% (0.09 eV; always guessing the measured median gives 34%), too strong in 6 of 14, with the right sign in 10 of 11 changes over 0.1 eV. Lone atoms' binding, nearly all on metals, had a median error of 26% (0.53 eV; always guessing the measured median gives 15%), too strong in 21 of 26, with the right sign in 48 of 62 changes over 0.1 eV. Whether the flat cluster of six is the lower gave the observed wetting in 50 of 59 pairs, and wrongly said 'wets' in 9 and 'does not wet' in 0, while guessing that metals alone are wetted gets 50. No nitride, silica or passivated face was among these. The search can miss a form's lowest cluster, and the slab, its mesh or a sheet's cell can be too small. A search of twice the effort from another seed, on 25 random pairs whose surface mostly stays intact, ended over 0.1 eV lower for 8 of 129 structures and as much higher for 1 (by at most 1.2 eV, or 11% of that one's binding against free atoms). It found 6 forms that the first hadn't, and missed 3. With a denser mesh (and a metal one layer thicker) or a wider sheet, the binding per atom of 12 clusters of four against free atoms moved by at most 0.09 eV (2%). Heaped less flat moved by at most 0.11 eV (10% of its mean size), but for one case whose new search missed the lowest heap, by 2.0 eV."], "members": [{"member": "2 atoms", "note": "Its own record lists doubts.", "PBEsol": -1.02, "r²SCAN+rVV10": -1.06, "RPBE": -1.36}, {"member": "3 atoms", "note": "Its own record lists doubts.", "PBEsol": -1.08, "r²SCAN+rVV10": -1.11, "RPBE": -1.39}, {"member": "4 atoms", "note": "Its own record lists doubts.", "PBEsol": -1.11, "r²SCAN+rVV10": -1.16, "RPBE": -1.42}, {"member": "5 atoms", "note": "Its own record lists doubts.", "PBEsol": -1.12, "r²SCAN+rVV10": -1.19, "RPBE": -1.44}, {"member": "6 atoms", "note": "Its own record lists doubts.", "PBEsol": -1.13, "r²SCAN+rVV10": -1.18, "RPBE": -1.36}], "agreement": {"margin": 0.04, "all methods": {"on_each_member's_sign": {"agree": 5, "disagree": 0}, "on_each_pair's_order": {"agree": 2, "disagree": 0, "too_close_to_tell": 8}}, "r²SCAN+rVV10 against PBEsol": {"on_each_member's_sign": {"agree": 5, "disagree": 0}, "on_each_pair's_order": {"agree": 5, "disagree": 0, "too_close_to_tell": 5}, "mean_difference": -0.048, "mean_absolute_difference_as_percent_of_the_mean_size": 4.4, "mean_absolute_difference_in_changes_between_members_as_percent_of_their_mean_size": 34.6}, "RPBE against PBEsol": {"on_each_member's_sign": {"agree": 5, "disagree": 0}, "on_each_pair's_order": {"agree": 2, "disagree": 0, "too_close_to_tell": 8}, "mean_difference": -0.302, "mean_absolute_difference_as_percent_of_the_mean_size": 27.7, "mean_absolute_difference_in_changes_between_members_as_percent_of_their_mean_size": 88.5}}}, {"quantity": "heaped less flat, for the whole cluster (positive if flat is lower), in eV", "methods_and_checks": ["Slab DFT in our DFT code, on the lowest flat and heaped clusters that a search with learned potentials and DFT found. Each semilocal method relaxed those, and any hybrid's or VASP's values are single points. A positive binding is a gain. One that breaks or much stretches a bond of the slab counts as reacted, and is used only where no other was found, or where most clusters react. A cluster is heaped if an atom sits on top of others, or stands over 1.2 Å above one and clearly further from the slab, so an upright one counts. Any other is called flat, and can be tilted, puckered or even three-dimensional. Either may be a saddle. This method missed our own marks against measurements. In r²SCAN+rVV10, dimers' binding on metals had a median error of 47% (0.09 eV; always guessing the measured median gives 34%), too strong in 6 of 14, with the right sign in 10 of 11 changes over 0.1 eV. Lone atoms' binding, nearly all on metals, had a median error of 26% (0.53 eV; always guessing the measured median gives 15%), too strong in 21 of 26, with the right sign in 48 of 62 changes over 0.1 eV. Whether the flat cluster of six is the lower gave the observed wetting in 50 of 59 pairs, and wrongly said 'wets' in 9 and 'does not wet' in 0, while guessing that metals alone are wetted gets 50. No nitride, silica or passivated face was among these. The search can miss a form's lowest cluster, and the slab, its mesh or a sheet's cell can be too small. A search of twice the effort from another seed, on 25 random pairs whose surface mostly stays intact, ended over 0.1 eV lower for 8 of 129 structures and as much higher for 1 (by at most 1.2 eV, or 11% of that one's binding against free atoms). It found 6 forms that the first hadn't, and missed 3. With a denser mesh (and a metal one layer thicker) or a wider sheet, the binding per atom of 12 clusters of four against free atoms moved by at most 0.09 eV (2%). Heaped less flat moved by at most 0.11 eV (10% of its mean size), but for one case whose new search missed the lowest heap, by 2.0 eV."], "members": [{"member": "4 atoms", "note": "Its own record lists doubts.", "PBEsol": 2.92, "r²SCAN+rVV10": 3.02, "RPBE": 2.85}, {"member": "5 atoms", "note": "Its own record lists doubts.", "PBEsol": 2.89, "r²SCAN+rVV10": 3.07, "RPBE": 2.86}, {"member": "6 atoms", "note": "Its own record lists doubts.", "PBEsol": 2.73}], "agreement": {"margin": 0.05, "all methods": {"on_each_member's_sign": {"agree": 2, "disagree": 0}, "on_each_pair's_order": {"agree": 0, "disagree": 0, "too_close_to_tell": 1}}, "r²SCAN+rVV10 against PBEsol": {"on_each_member's_sign": {"agree": 2, "disagree": 0}, "on_each_pair's_order": {"agree": 0, "disagree": 0, "too_close_to_tell": 1}, "mean_difference": 0.14, "mean_absolute_difference_as_percent_of_the_mean_size": 4.8, "mean_absolute_difference_in_changes_between_members_as_percent_of_their_mean_size": null}, "RPBE against PBEsol": {"on_each_member's_sign": {"agree": 2, "disagree": 0}, "on_each_pair's_order": {"agree": 0, "disagree": 0, "too_close_to_tell": 1}, "mean_difference": -0.05, "mean_absolute_difference_as_percent_of_the_mean_size": 1.7, "mean_absolute_difference_in_changes_between_members_as_percent_of_their_mean_size": null}}}]}